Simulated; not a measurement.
{"formula": "Fr2CuCrS4", "space_group": "Fddd", "property": "orbital make-up of the electronic states", "method": {"name": "r²SCAN+rVV10, with Löwdin's projections of the states", "program": "our DFT code", "known_error": "In our tests on 61 crystals, our DFT code and VASP agreed within 0.05 eV on a centre and 1 point on a share nine times in ten, but another choice of orbitals often changes a share by 10 to 60% of itself, and typically moves a centre by 0.1 eV, or by 0.3 for an early metal's d and 0.7 for a metal's p."}, "notes": ["Our DFT code projects the states on free atoms' orbitals, made orthogonal by Löwdin's method, and our own script averages over energy, so counts and shares are approximate.", "A shell's centre is the mean energy of the middle 80% of its filled states, over all its element's atoms, and its marks are the means around their 10% and 90% points. Its count includes its share of the bonds, so a formally empty shell has one too.", "Energies are from the Fermi level, and states are counted down to −12 eV, or −17 for Cr 3d and S 3p. A shell may have gaps between its marks, so its centre is a mean and needn't be a level. Weight in a distant band can pull a mark far out, and the centre too.", "Densities of states are of both spins, and are converged to about 5%, except beside narrow peaks and in dips. Those at the Fermi level are averaged over about 0.1 eV, so beside a steep edge they take in its tail.", "The empty d shell of Fr isn't projected on, though those of Ca, Sr and Ba are. So the other atoms' figures take in part of that weight, and can read up to about a fifth higher than they would beside one of those three.", "The rest of the states lies in shells that aren't named, such as most elements' outer s, or in no orbital, as between the atoms. Most metals' empty p shells aren't projected on, so their neighbours' counts and shares take in part of that weight.", "The values leave out spin–orbit coupling.", "The remaining notes are on the crystal's structure and ground state.", "Nearly all the compounds of Fr from which the hull is built are copies of like elements' compounds, so a missing competing phase is likelier than usual.", "Without a U, r²SCAN+rVV10 can turn an insulating sulfide or selenide with moments into a metal, as r²SCAN did GaV₄S₈ in our tests, though most such metals had no gap in HSE06 either.", "r²SCAN+rVV10 can give a metal moments that are too large, or that the real one lacks, and can choose the wrong order."], "caution": "The crystal's structure or ground state is in some doubt; see the notes after the results.", "values": {"filled_shells": {"Cu 3d": {"electrons_per_atom": 9.6, "centre_eV": -2.69, "lower_mark_eV": -4.0, "upper_mark_eV": -0.9}, "Cr 3d": {"electrons_per_atom": 4.9, "centre_eV": -3.04, "lower_mark_eV": null, "upper_mark_eV": -0.8}, "S 3p": {"electrons_per_atom": 4.8, "centre_eV": -2.92, "lower_mark_eV": -4.6, "upper_mark_eV": -0.8}}, "states_at_the_fermi_level_per_eV_per_atom": 0.49, "mean_states_per_eV_per_atom_in_ranges_from_the_fermi_level": {"−1.5 to 0 eV": 0.58, "−0.3 to 0 eV": 0.43, "0 to 0.3 eV": 0.26, "0 to 1.5 eV": 0.27}, "shares_at_the_fermi_level_percent": {"S 3p": 46, "Cr 3d": 43, "Cu 3d": 5, "the rest": 6}, "states_at_the_fermi_level_per_eV_per_atom_of_its_element": {"Cu 3d": 0.21, "Cr 3d": 1.7, "S 3p": 0.45}}, "structure": {"origin_choice": 2, "cell": {"a": 5.439, "b": 14.12, "c": 24.299}, "sites": [["Fr", "16g", 0.125, 0.125, 0.301], ["Cu", "8a", 0.125, 0.125, 0.125], ["Cr", "8b", 0.125, 0.125, 0.625], ["S", "32h", 0.1065, 0.2868, 0.8251]], "relaxed_in": "r²SCAN+rVV10", "starting_structure": "a guess, made by putting other elements into another crystal's structure, with its cell estimated from like compounds, by learned potentials and a fit to DFT's volumes"}, "ground_state": {"method": "r²SCAN+rVV10", "program": "our DFT code", "energy_above_hull_meV_per_atom": 1, "magnetic_order": "ferromagnetic"}, "notes_on_the_results": {"notes": ["Part of Cr 3d lies far down, among the s bands, which pull its lower mark down to −6.3 eV, so that isn't given as a value.", "Within 1.5 eV of the Fermi level the density of states, per eV and atom and averaged over about 0.1 eV, is highest (1.15) at −1.05 eV. It stays above half of that from −1.23 to −0.48 eV. Unaveraged, it is under 0.002, as in a gap or a very light band, from about +0.62 to +0.92 eV.", "The remaining notes are on the crystal's structure and ground state.", "The gap depends on the magnetic order: on the k-points of the final runs in r²SCAN+rVV10, an order with opposed spins at +5.9 meV per Cr has a gap of about 0.3 eV, where the given order has none."]}, "run_times": {"this_property": ["Our DFT code, r²SCAN+rVV10 single point with density of states (16 atoms, 7×7×7 k-mesh, 13×13×13 k-mesh for the density of states, spin-polarised): 8.0 min on 16 vCPUs (Intel Xeon)."]}}